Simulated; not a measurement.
{"subject": "Diffusion of Cl along the coincidence interface of Rh(111) with Ti-terminated TiN(111)", "series": ["Solutes and the host's own atoms diffusing along the coincidence interface of Rh(111) with Ti-terminated TiN(111), in which the moving element changes", "Diffusion of Cl along interfaces of Rh (fcc), in which the liner or cap changes"], "method": "Plane-wave PAW r²SCAN, at a cutoff of 510 eV, with no spin–orbit coupling, zero-point energy, tunnelling or entropy. The periodic cell has 187 sites and one defect, 10.7 Å from its images. Its size is fixed, as are the atoms at its second interface, 13.2 Å away through the Rh and 9.4 Å on the other side. The perfect crystal's cell has 108 sites, and meshes that are about as dense. A learned potential proposed the defect's forms and the hops between them, some of several atoms at once, from 4.5 Å into the Rh, where heights are negative, to 1.0 Å beyond the interface. The guest wasn't tried on the sites of the TiN or inside that, where it may lie lower. An optimiser of ours then relaxed on r²SCAN's forces the forms that might be lowest, and the forms and saddles of the lowest routes, aiming at 0.03 eV/Å, on 4 k-points and with a Gaussian smearing of 0.25 eV. Those runs had no spin. It passed by those of the host's hops that the potential, corrected by the case's DFT results, put about 0.3 eV or more under their route's top. Hops in which atoms pass from site to site in a ring round the cell were left out. Each relaxed hop was traced from end to end, in steps that move no atom by more than about 1 Å, so a short one may have no points but its ends and its top. No frequencies were calculated. Each energy is a single point on 25 k-points, with a search for lower electronic states, extrapolated from a smearing of 0.15 eV. There the program solves a few k-points and interpolates to the rest, and the search's trials take a coarser mesh. The other methods are such single points on r²SCAN's deciding structures, on 25 k-points, scaled to their own volume of Rh: PBEsol (480 eV, lengths × 0.9943) and RPBE (480 eV, lengths × 1.0142). Lengths, charges and moments are r²SCAN's. A route is a chain of hops that carries Cl on without end, at least partly along the named direction, and its migration barrier is its highest point over that defect's lowest form. A guest and its vacancy or extra atom travel together, within about half the cell's width, so routes on which they part are left out. Each activation energy counts from the lowest state in its own cell, so where the interface binds the mover it can have a higher one than the crystal and still carry more. An activation energy adds the cost of forming that defect from the lowest state of Cl in the same cell, with the host's atoms taken from or given to the perfect crystal.", "known_errors": "In random cases without a gap, a second search, twice as hard and on another potential, changed the easiest direction's value by 0.03 eV on average (2% of the mean value), and by over 0.1 eV in 4 of 32, and the other direction's by 0.02 eV on average (1% of the mean value), and by over 0.1 eV in 3 of 32. In tests, mostly of metals' grain boundaries, a new search in a cell of about twice the area changed the easiest direction's value by 0.15 eV on average (8% of the mean value), and by over 0.1 eV in 7 of 12, and the other direction's by 0.13 eV on average (6% of the mean value), and by over 0.1 eV in 3 of 11. One ordered boundary or interface at 0 K isn't a real one, which is more disordered and has many routes.", "lab_check": "This sort missed its lab check, of activation energies along wires' interfaces. Differences between liners or caps were off by 0.39 eV, or 128% of their measured size. Real liners and caps are often amorphous, and ours are crystals.", "clean_interface": {"method": "r²SCAN", "surface_cells_of_wire_and_partner": [16, 13], "angle_between_their_shortest_lattice_vectors_deg": 13.9, "wire_strain_percent": 0, "partner_principal_strains_percent": [-0.4, -0.4], "wire_thickness_A": 13.2, "partner_thickness_A": 9.4, "wire_atoms_in_a_full_layer": 16, "wire_atoms_added_at_the_interface": 0, "wires_outer_layers": [{"atoms": 16, "spacing_from_the_partners_first_layer_A": 2.15}], "pairs_across_the_interface": {"Rh-N": {"shortest_A": 3.32}, "Rh-Ti": {"shortest_A": 2.34, "within_3.62_A": {"pairs_per_nm2": 54.0, "mean_A": 2.91}}}, "work_of_separation_J_m2": 5.56, "work_of_parting_one_layer_within_the_wire_J_m2": 3.4, "found_by": "learned potentials' searches over translations and the number of the wire's atoms, with the lowest forms relaxed in r²SCAN. The orientation and termination were chosen, and the interface was kept sharp."}, "in_the_perfect_crystal": [{"defect": "Cl on a site", "searched": {"PET-MAD": {"starts": 5, "forms": 1}, "r²SCAN": {"forms": 1}}, "forms": [{"form": "A", "Cl": {"neighbours_A": {"Rh": [2.41, 2.41, 2.41, 2.41]}, "next_atom_beyond_those_A": 2.79, "Voronoi_volume_A3": 14.2, "from_the_nearest_Rh_site_A": 0.52, "Bader_charge_e": -0.4}, "over_the_lowest_form_eV": {"r²SCAN": 0.0}}], "lowest_form_over_the_lowest_state_of_Cl_here_eV": {"r²SCAN": 0.0, "PBEsol": 0.0, "RPBE": 0.0}}, {"defect": "Cl in place of Rh, with one Rh vacancy", "searched": {"PET-MAD": {"starts": 20, "forms": 5, "paths": 13}, "r²SCAN": {"forms": 2, "paths": 1, "further_tops_looked_at": 1}}, "forms": [{"form": "A", "Cl": {"neighbours_A": {"Rh": [2.36, 2.36, 2.36, 2.37]}, "next_atom_beyond_those_A": 3.04, "Voronoi_volume_A3": 17.0, "from_the_nearest_Rh_site_A": 1.34, "Bader_charge_e": -0.42}, "emptiest_Rh_site_before_it_was_emptied": {"neighbours_A": {"Rh": [2.69, 2.69, 2.69, 2.69, 2.69, 2.69, 2.69, 2.69, 2.69, 2.69, 2.69, 2.69]}, "next_atom_beyond_those_A": 3.8, "Voronoi_volume_A3": 13.7}, "nearest_atom_to_that_site_now_A": 1.35, "Cl_to_that_A": 1.35, "over_the_lowest_form_eV": {"r²SCAN": 0.0}}, {"form": "B", "Cl": {"neighbours_A": {"Rh": [2.41, 2.41, 2.42, 2.42]}, "next_atom_beyond_those_A": 2.76, "Voronoi_volume_A3": 14.3, "from_the_nearest_Rh_site_A": 0.54, "Bader_charge_e": -0.41}, "emptiest_Rh_site_before_it_was_emptied": {"neighbours_A": {"Rh": [2.69, 2.69, 2.69, 2.69, 2.69, 2.69, 2.69, 2.69, 2.69, 2.69, 2.69, 2.69]}, "next_atom_beyond_those_A": 3.8, "Voronoi_volume_A3": 13.7}, "nearest_atom_to_that_site_now_A": 2.59, "Cl_to_that_A": 4.21, "over_the_lowest_form_eV": {"r²SCAN": 1.24}}], "lowest_form_over_the_lowest_state_of_Cl_here_eV": {"r²SCAN": 0.44, "PBEsol": 0.79, "RPBE": 0.46}, "main_hops": [{"hop": 1, "between_forms": ["A", "B"], "atoms_that_move_A": [["Rh", 2.57], ["Cl", 1.02]], "Cl_at_the_top": {"neighbours_A": {"Rh": [2.35, 2.37, 2.38, 2.38, 2.45]}, "next_atom_beyond_those_A": 2.99, "Voronoi_volume_A3": 15.2, "Bader_charge_e": -0.4}, "top_over_its_two_ends_eV": {"r²SCAN": [2.29, 1.04]}, "top_over_the_lowest_form_eV": {"r²SCAN": 2.29}}], "lowest_route_in_any_direction": {"hops_in_a_repeat": 4, "repeat_A": 2.69, "highest_hop": 1, "migration_barrier_eV": {"r²SCAN": 2.29, "PBEsol": 2.39, "RPBE": 2.13}}}, {"defect": "Cl as an interstitial, or on a site beside an interstitial Rh atom", "searched": {"PET-MAD": {"starts": 44, "forms": 3, "paths": 24}, "r²SCAN": {"forms": 2, "paths": 1}}, "forms": [{"form": "A", "Cl": {"neighbours_A": {"Rh": [2.15, 2.15, 2.15, 2.15, 2.15, 2.15]}, "next_atom_beyond_those_A": 3.34, "Voronoi_volume_A3": 9.9, "from_the_nearest_Rh_site_A": 1.9, "Bader_charge_e": -0.42}, "over_the_lowest_form_eV": {"r²SCAN": 0.0}}, {"form": "B", "Cl": {"neighbours_A": {"Rh": [2.06, 2.06, 2.06, 2.06]}, "next_atom_beyond_those_A": 3.18, "Voronoi_volume_A3": 11.9, "from_the_nearest_Rh_site_A": 1.65, "Bader_charge_e": -0.31}, "over_the_lowest_form_eV": {"r²SCAN": 0.41}}], "lowest_form_over_the_lowest_state_of_Cl_here_eV": {"r²SCAN": 2.51, "PBEsol": 2.51, "RPBE": 2.36}, "main_hops": [{"hop": 1, "between_forms": ["B", "A"], "atoms_that_move_A": [["Cl", 1.65]], "Cl_at_the_top": {"neighbours_A": {"Rh": [2.04, 2.04, 2.04, 2.41, 2.61, 2.61, 2.62]}, "next_atom_beyond_those_A": 3.12, "Voronoi_volume_A3": 11.1, "Bader_charge_e": -0.4}, "top_over_its_two_ends_eV": {"r²SCAN": [0.95, 1.36]}, "top_over_the_lowest_form_eV": {"r²SCAN": 1.36}}], "lowest_route_in_any_direction": {"hops_in_a_repeat": 2, "repeat_A": 2.69, "highest_hop": 1, "migration_barrier_eV": {"r²SCAN": 1.36, "PBEsol": 1.51, "RPBE": 1.23}}}], "at_the_interface": [{"defect": "Cl on a site", "searched": {"PET-MAD": {"starts": 28, "forms": 12}, "r²SCAN": {"forms": 8}}, "forms": [{"form": "A", "Cl": {"height_A": -1.0, "neighbours_A": {"Ti": [2.31], "Rh": [2.33, 2.35]}, "next_atom_beyond_those_A": 2.72, "Voronoi_volume_A3": 14.5, "from_the_nearest_Rh_site_A": 0.49, "Bader_charge_e": -0.61}, "over_the_lowest_form_eV": {"r²SCAN": 0.0}}, {"form": "B", "Cl": {"height_A": -0.72, "neighbours_A": {"Rh": [2.31, 2.33], "Ti": [2.32, 2.54]}, "next_atom_beyond_those_A": 2.81, "Voronoi_volume_A3": 14.6, "from_the_nearest_Rh_site_A": 0.62, "Bader_charge_e": -0.68}, "over_the_lowest_form_eV": {"r²SCAN": 0.07}}], "lowest_form_over_the_lowest_state_of_Cl_here_eV": {"r²SCAN": 0.23, "PBEsol": 0.05, "RPBE": 0.16}}, {"defect": "Cl in place of Rh, with one Rh vacancy", "searched": {"PET-MAD": {"starts": 292, "forms": 232, "paths": 633}, "r²SCAN": {"forms": 19, "paths": 15, "further_tops_looked_at": 7}}, "forms": [{"form": "A", "Cl": {"height_A": -0.81, "neighbours_A": {"Ti": [2.39, 2.4], "Rh": [2.39, 2.42, 2.67]}, "next_atom_beyond_those_A": 3.12, "Voronoi_volume_A3": 16.8, "from_the_nearest_Rh_site_A": 1.2, "Bader_charge_e": -0.7}, "emptiest_Rh_site_before_it_was_emptied": {"height_A": -1.18, "neighbours_A": {"Ti": [2.34], "Rh": [2.65, 2.65, 2.65, 2.66, 2.68, 2.69, 2.7, 2.71, 2.73]}, "next_atom_beyond_those_A": 3.4, "Voronoi_volume_A3": 14.0}, "nearest_atom_to_that_site_now_A": 1.55, "Cl_to_that_A": 1.55, "over_the_lowest_form_eV": {"r²SCAN": 0.0}}, {"form": "B", "Cl": {"height_A": -0.77, "neighbours_A": {"Ti": [2.32], "Rh": [2.35]}, "next_atom_beyond_those_A": 2.59, "Voronoi_volume_A3": 17.4, "from_the_nearest_Rh_site_A": 1.02, "Bader_charge_e": -0.68}, "emptiest_Rh_site_before_it_was_emptied": {"height_A": -1.02, "neighbours_A": {"Ti": [2.6, 2.61, 2.97], "Rh": [2.62, 2.65, 2.65, 2.67, 2.71, 2.76, 2.77, 2.79, 2.8]}, "next_atom_beyond_those_A": 3.53, "Voronoi_volume_A3": 14.1}, "nearest_atom_to_that_site_now_A": 1.78, "Cl_to_that_A": 1.78, "over_the_lowest_form_eV": {"r²SCAN": 1.68}}, {"form": "C", "Cl": {"height_A": -0.61, "neighbours_A": {"Rh": [2.4, 2.43, 2.61], "Ti": [2.43, 2.47, 2.55]}, "next_atom_beyond_those_A": 3.02, "Voronoi_volume_A3": 14.6, "from_the_nearest_Rh_site_A": 0.54, "Bader_charge_e": -0.72}, "emptiest_Rh_site_before_it_was_emptied": {"height_A": -1.05, "neighbours_A": {"Ti": [2.47, 2.77], "Rh": [2.62, 2.68, 2.69, 2.72, 2.72, 2.74, 2.74, 2.76, 2.79]}, "next_atom_beyond_those_A": 3.15, "Voronoi_volume_A3": 14.2}, "nearest_atom_to_that_site_now_A": 2.37, "Cl_to_that_A": 4.95, "over_the_lowest_form_eV": {"r²SCAN": 2.33}}], "lowest_form_over_the_lowest_state_of_Cl_here_eV": {"r²SCAN": 0.0, "PBEsol": 0.0, "RPBE": 0.0}, "main_hops": [{"hop": 1, "between_forms": ["one that isn't listed", "one that isn't listed"], "atoms_that_move_A": [["Rh", 2.55]], "Rh_at_the_top": {"height_A": -0.87, "neighbours_A": {"Ti": [2.47, 2.52, 2.97], "Rh": [2.48, 2.56, 2.64, 3.04], "Cl": [2.79]}, "next_atom_beyond_those_A": 3.22, "Voronoi_volume_A3": 16.8, "Bader_charge_e": -0.62}, "top_over_the_lowest_form_eV": {"r²SCAN": 2.8}}, {"hop": 2, "between_forms": ["C", "B"], "atoms_that_move_A": [["Rh", 2.44], ["Cl", 1.31]], "Cl_at_the_top": {"height_A": -0.81, "neighbours_A": {"Ti": [2.42, 2.47], "Rh": [2.43, 2.56, 2.61, 2.83]}, "next_atom_beyond_those_A": 3.04, "Voronoi_volume_A3": 15.2, "Bader_charge_e": -0.67}, "top_over_its_two_ends_eV": {"r²SCAN": [0.54, 1.19]}, "top_over_the_lowest_form_eV": {"r²SCAN": 2.87}}], "lowest_route_along_[-101]": {"hops_in_a_repeat": 22, "repeat_A": {"[-101]": 10.75, "[1-21]": 0.0}, "highest_hop": 2, "migration_barrier_eV": {"r²SCAN": 2.87, "PBEsol": 3.0, "RPBE": 2.65}}, "lowest_route_along_[1-21]": {"hops_in_a_repeat": 22, "repeat_A": {"[-101]": 5.37, "[1-21]": 9.31}, "highest_hop": 2, "migration_barrier_eV": {"r²SCAN": 2.87, "PBEsol": 3.0, "RPBE": 2.65}}}, {"defect": "Cl as an interstitial, or on a site beside an interstitial Rh atom", "searched": {"PET-MAD": {"starts": 245, "forms": 62, "paths": 1008}, "r²SCAN": {"forms": 16, "paths": 19, "further_tops_looked_at": 8}}, "forms": [{"form": "A", "Cl": {"height_A": -0.09, "neighbours_A": {"Rh": [2.17, 2.17, 2.17], "Ti": [2.26, 2.26, 2.26]}, "next_atom_beyond_those_A": 2.92, "Voronoi_volume_A3": 11.1, "from_the_nearest_Rh_site_A": 1.88, "Bader_charge_e": -0.79}, "over_the_lowest_form_eV": {"r²SCAN": 0.0}}, {"form": "B", "Cl": {"height_A": -0.22, "neighbours_A": {"Rh": [2.11, 2.14, 2.17], "Ti": [2.2, 2.21]}, "next_atom_beyond_those_A": 2.66, "Voronoi_volume_A3": 11.1, "from_the_nearest_Rh_site_A": 1.52, "Bader_charge_e": -0.78}, "over_the_lowest_form_eV": {"r²SCAN": 0.59}}, {"form": "C", "Cl": {"height_A": -0.21, "neighbours_A": {"Rh": [2.08, 2.13, 2.14], "Ti": [2.2, 2.34, 2.37]}, "next_atom_beyond_those_A": 2.94, "Voronoi_volume_A3": 10.7, "from_the_nearest_Rh_site_A": 1.6, "Bader_charge_e": -0.79}, "over_the_lowest_form_eV": {"r²SCAN": 0.6}}], "lowest_form_over_the_lowest_state_of_Cl_here_eV": {"r²SCAN": 1.89, "PBEsol": 1.57, "RPBE": 1.64}, "main_hops": [{"hop": 1, "between_forms": ["B", "C"], "atoms_that_move_A": [["Cl", 2.35], ["Rh", 0.82]], "Cl_at_the_top": {"height_A": -0.33, "neighbours_A": {"Rh": [2.04, 2.17, 2.24], "Ti": [2.11, 2.43]}, "next_atom_beyond_those_A": 2.79, "Voronoi_volume_A3": 11.4, "Bader_charge_e": -0.76}, "top_over_its_two_ends_eV": {"r²SCAN": [1.38, 1.37]}, "top_over_the_lowest_form_eV": {"r²SCAN": 1.97}}], "lowest_route_along_[-101]": {"hops_in_a_repeat": 8, "repeat_A": {"[-101]": 5.38, "[1-21]": 9.31}, "highest_hop": 1, "migration_barrier_eV": {"r²SCAN": 1.97, "PBEsol": 2.05, "RPBE": 1.79}}, "lowest_route_along_[1-21]": {"hops_in_a_repeat": 8, "repeat_A": {"[-101]": 5.38, "[1-21]": 9.31}, "highest_hop": 1, "migration_barrier_eV": {"r²SCAN": 1.97, "PBEsol": 2.05, "RPBE": 1.79}}}], "result": {"in the perfect crystal": {"carried_in_r²SCAN_by": "Cl in place of Rh, with one Rh vacancy", "activation_energy_eV": {"r²SCAN": 2.73, "PBEsol": 3.18, "RPBE": 2.6}}, "along [-101]": {"carried_in_r²SCAN_by": "Cl in place of Rh, with one Rh vacancy", "activation_energy_eV": {"r²SCAN": 2.87, "PBEsol": 3.0, "RPBE": 2.65}}, "along [1-21]": {"carried_in_r²SCAN_by": "Cl in place of Rh, with one Rh vacancy", "activation_energy_eV": {"r²SCAN": 2.87, "PBEsol": 3.0, "RPBE": 2.65}}, "segregation_energy_eV_negative_if_bound": {"r²SCAN": -0.98, "PBEsol": -0.91, "RPBE": -0.91}, "easiest_top_over_the_lowest_state_in_the_perfect_crystal_eV": {"r²SCAN": 1.89, "PBEsol": 2.08, "RPBE": 1.73}, "easiest_direction_less_the_perfect_crystal_eV": {"r²SCAN": 0.14, "PBEsol": -0.18, "RPBE": 0.05}, "agreement": "The methods disagree on the sign. In PBEsol the activation energy is lower along the interface. In r²SCAN the activation energy is higher along the interface. In RPBE the difference is within 0.05 eV of zero. They span 0.32 eV, or 178% of the largest.", "with_the_segregation_energy_counted": {"about": "That difference plus the segregation energy is the change in the activation energy of the flux of Cl, while it's dilute and in equilibrium with the perfect crystal. A strongly bound one soon fills its sites, and then gains less.", "easiest_direction_less_the_perfect_crystal_eV": {"r²SCAN": -0.84, "PBEsol": -1.09, "RPBE": -0.87}, "agreement": "The methods agree on the sign. In r²SCAN, PBEsol and RPBE that flux has a lower activation energy along the interface. They span 0.25 eV, or 23% of the largest."}, "log10_rates": {"about": "The common logarithm of (kT/h) exp(−E/kT), per second, with that activation energy as E. The prefactor is assumed, and entropies and correlation are left out, so it may be off by a few powers of ten.", "at_100_C": {"easiest direction": {"r²SCAN": -25.9, "PBEsol": -27.6, "RPBE": -22.9, "spread": 4.7}, "perfect crystal": {"r²SCAN": -24.0, "PBEsol": -30.1, "RPBE": -22.2, "spread": 7.9}}, "at_400_C": {"easiest direction": {"r²SCAN": -8.3, "PBEsol": -9.3, "RPBE": -6.7, "spread": 2.6}, "perfect crystal": {"r²SCAN": -7.3, "PBEsol": -10.7, "RPBE": -6.3, "spread": 4.4}}}}, "structures": {"of": "Cl in place of Rh, with one Rh vacancy, at the interface, relaxed in r²SCAN", "cell_A": [[10.7495, 0.0, 0.0], [-5.3747, 9.3093, 0.0], [5.3747, -3.1031, 22.6404]], "interface_at_z_A": 11.32, "symbols": "N N N N N N N N N N N N N Ti Ti Ti Ti Ti Ti Ti Ti Ti Ti Ti Ti Ti Rh Rh Rh Rh Rh Rh Rh Rh Rh Rh Rh Rh Rh Rh Rh Rh Ti Ti Ti Ti Ti Ti Ti Ti Ti Ti Ti Ti Ti N N N N N N N N N N N N N Ti Ti Ti Ti Ti Ti Ti Ti Ti Ti Ti Ti Ti N N N N N N N N N N N N N Ti Ti Ti Ti Ti Ti Ti Ti Ti Ti Ti Ti Ti Rh Rh Rh Rh Rh Rh Rh Rh Rh Rh Rh Rh Rh Rh Rh Rh Rh Rh Rh Rh Rh Rh Rh Rh Rh Rh Rh Rh Rh Rh Rh Rh Rh Rh Rh Rh Rh Rh Rh Rh Rh Rh Rh Rh Rh Rh Rh Rh Rh Rh Rh Rh Rh Rh Rh Rh Rh Rh Rh Rh Rh Rh Rh Rh Rh Rh Rh Rh Rh Rh Rh Rh Rh Rh Rh Rh Rh Rh Cl", "lowest_form_A": [[9.93, 3.37, 18.46], [12.0, 1.18, 18.49], [2.04, 4.05, 18.47], [14.06, -0.97, 18.46], [4.16, 1.89, 18.52], [4.92, 4.77, 18.52], [-0.01, 6.21, 18.44], [6.21, -0.24, 18.47], [7.03, 2.67, 18.52], [7.85, 5.52, 18.47], [8.24, -2.38, 18.46], [9.1, 0.5, 18.49], [11.13, -1.67, 18.49], [8.7, 2.19, 19.66], [10.74, 0.0, 19.64], [11.54, 2.84, 19.67], [12.8, -2.11, 19.67], [2.91, 0.68, 19.66], [3.64, 3.53, 19.66], [9.51, 5.06, 19.66], [4.99, -1.45, 19.66], [5.87, 1.4, 19.66], [6.59, 4.39, 19.66], [1.61, 5.72, 19.66], [7.88, -0.72, 19.67], [4.5, 6.45, 19.66], [-0.01, 6.21, 21.76], [3.95, -0.75, 21.79], [2.63, 1.65, 21.8], [1.39, 3.95, 21.79], [2.73, 6.26, 21.79], [6.63, -0.76, 21.79], [5.28, 1.58, 21.92], [4.09, 3.95, 21.92], [5.47, 6.21, 21.8], [9.43, -0.79, 21.76], [8.0, 1.46, 21.8], [6.73, 3.8, 21.92], [8.09, 6.13, 21.79], [12.08, -0.73, 21.76], [10.71, 1.54, 21.76], [9.42, 3.81, 21.79], [7.38, 7.15, 12.4], [9.42, 4.94, 12.33], [4.86, -1.37, 12.43], [0.86, 2.84, 12.41], [1.71, 5.79, 12.29], [7.8, -0.68, 12.38], [2.84, 0.73, 12.4], [3.73, 3.61, 12.39], [4.54, 6.48, 12.39], [10.73, -0.0, 12.42], [5.74, 1.46, 12.41], [6.6, 4.27, 12.39], [8.67, 2.12, 12.37], [-1.69, 6.66, 13.52], [0.4, 4.54, 13.48], [1.19, 7.41, 13.52], [2.49, 2.39, 13.59], [3.29, 5.27, 13.56], [9.46, -1.17, 13.56], [4.51, 0.26, 13.6], [5.35, 3.11, 13.61], [6.16, 5.96, 13.59], [12.38, -0.49, 13.58], [7.41, 0.98, 13.59], [8.25, 3.8, 13.57], [10.33, 1.68, 13.57], [7.84, 5.49, 14.76], [9.91, 3.35, 14.75], [-0.02, 6.19, 14.71], [11.98, 1.19, 14.8], [2.04, 4.07, 14.75], [2.86, 6.94, 14.76], [3.28, -0.96, 14.78], [4.12, 1.91, 14.79], [4.93, 4.78, 14.78], [11.13, -1.67, 14.8], [6.18, -0.24, 14.77], [7.02, 2.64, 14.78], [9.07, 0.5, 14.78], [9.5, 5.02, 16.0], [11.57, 2.88, 16.02], [1.63, 5.74, 16.0], [2.88, 0.71, 16.04], [3.7, 3.58, 16.04], [4.51, 6.45, 16.03], [4.95, -1.44, 16.01], [5.78, 1.44, 16.04], [6.59, 4.3, 16.04], [12.79, -2.15, 16.02], [7.84, -0.7, 16.02], [8.68, 2.16, 16.03], [10.73, 0.01, 16.03], [8.26, 3.84, 17.28], [10.34, 1.68, 17.26], [0.41, 4.54, 17.27], [12.39, -0.49, 17.27], [2.47, 2.38, 17.28], [3.29, 5.26, 17.28], [9.08, 6.68, 17.27], [4.54, 0.24, 17.29], [5.36, 3.11, 17.32], [6.18, 5.98, 17.28], [6.6, -1.9, 17.27], [7.44, 0.97, 17.28], [9.49, -1.18, 17.26], [-4.02, 8.56, 1.43], [-0.01, 1.54, 1.43], [-1.37, 3.88, 1.45], [-2.68, 6.26, 1.45], [-1.32, 8.57, 1.45], [2.68, 1.56, 1.41], [1.31, 3.86, 1.44], [0.01, 6.21, 1.48], [1.4, 8.51, 1.44], [5.4, 1.56, 1.41], [4.03, 3.87, 1.41], [2.72, 6.18, 1.45], [4.07, 8.52, 1.43], [8.08, 1.53, 1.42], [6.72, 3.9, 1.41], [5.4, 6.23, 1.41], [-2.66, 7.77, 3.64], [1.36, 0.79, 3.62], [0.0, 3.1, 3.62], [-1.33, 5.44, 3.63], [0.03, 7.77, 3.63], [4.06, 0.79, 3.62], [2.71, 3.11, 3.61], [1.37, 5.42, 3.63], [2.72, 7.74, 3.63], [6.74, 0.78, 3.62], [5.39, 3.11, 3.61], [4.06, 5.42, 3.62], [5.41, 7.75, 3.64], [9.42, 0.77, 3.63], [8.07, 3.1, 3.62], [6.74, 5.43, 3.62], [-1.31, 6.99, 5.81], [2.72, 0.0, 5.82], [1.37, 2.32, 5.81], [0.02, 4.65, 5.8], [1.38, 6.98, 5.81], [5.42, 0.01, 5.81], [4.06, 2.33, 5.81], [2.71, 4.64, 5.82], [4.06, 6.98, 5.82], [8.11, 0.0, 5.8], [6.75, 2.34, 5.81], [5.4, 4.66, 5.82], [6.75, 6.98, 5.83], [10.79, -0.0, 5.81], [9.43, 2.33, 5.8], [8.08, 4.67, 5.81], [0.03, 6.2, 7.95], [4.1, -0.76, 8.0], [2.74, 1.55, 8.01], [1.36, 3.86, 7.99], [2.72, 6.16, 8.02], [6.81, -0.77, 7.97], [5.43, 1.57, 8.0], [4.05, 3.86, 8.02], [5.41, 6.19, 8.03], [9.46, -0.79, 8.01], [8.1, 1.58, 8.01], [6.74, 3.9, 8.01], [8.12, 6.22, 8.04], [12.15, -0.77, 8.02], [10.77, 1.54, 8.0], [9.41, 3.89, 7.97], [0.14, 7.82, 10.16], [4.15, 0.78, 10.28], [2.67, 3.08, 10.26], [4.03, 5.38, 10.26], [2.8, 7.69, 10.22], [6.84, 0.79, 10.27], [5.41, 3.12, 10.3], [6.78, 5.51, 10.27], [5.46, 7.77, 10.31], [9.45, 0.75, 10.3], [8.09, 3.21, 10.24], [-2.57, 7.83, 10.27], [1.36, 0.79, 10.31], [-0.05, 3.07, 10.21], [0.13, 5.46, 10.51]], "top_of_the_easiest_route_A": [[9.93, 3.37, 18.46], [12.0, 1.18, 18.49], [2.04, 4.05, 18.47], [14.06, -0.97, 18.46], [4.16, 1.89, 18.52], [4.92, 4.77, 18.52], [-0.01, 6.21, 18.44], [6.21, -0.24, 18.47], [7.03, 2.67, 18.52], [7.85, 5.52, 18.47], [8.24, -2.38, 18.46], [9.1, 0.5, 18.49], [11.13, -1.67, 18.49], [8.7, 2.19, 19.66], [10.74, 0.0, 19.64], [11.54, 2.84, 19.67], [12.8, -2.11, 19.67], [2.91, 0.68, 19.66], [3.64, 3.53, 19.66], [9.51, 5.06, 19.66], [4.99, -1.45, 19.66], [5.87, 1.4, 19.66], [6.59, 4.39, 19.66], [1.61, 5.72, 19.66], [7.88, -0.72, 19.67], [4.5, 6.45, 19.66], [-0.01, 6.21, 21.76], [3.95, -0.75, 21.79], [2.63, 1.65, 21.8], [1.39, 3.95, 21.79], [2.73, 6.26, 21.79], [6.63, -0.76, 21.79], [5.28, 1.58, 21.92], [4.09, 3.95, 21.92], [5.47, 6.21, 21.8], [9.43, -0.79, 21.76], [8.0, 1.46, 21.8], [6.73, 3.8, 21.92], [8.09, 6.13, 21.79], [12.08, -0.73, 21.76], [10.71, 1.54, 21.76], [9.42, 3.81, 21.79], [7.46, 7.13, 12.41], [9.53, 4.94, 12.4], [4.88, -1.38, 12.41], [0.87, 2.89, 12.36], [1.72, 5.77, 12.39], [7.8, -0.7, 12.44], [2.87, 0.75, 12.33], [3.76, 3.59, 12.39], [4.58, 6.43, 12.41], [10.76, 0.07, 12.42], [5.82, 1.43, 12.29], [6.61, 4.28, 12.41], [8.68, 2.14, 12.41], [-1.66, 6.66, 13.55], [0.44, 4.55, 13.56], [1.2, 7.41, 13.57], [2.5, 2.39, 13.58], [3.32, 5.26, 13.59], [9.48, -1.18, 13.54], [4.53, 0.26, 13.56], [5.38, 3.08, 13.58], [6.2, 5.96, 13.6], [12.39, -0.48, 13.54], [7.43, 0.97, 13.61], [8.26, 3.81, 13.6], [10.35, 1.69, 13.57], [7.84, 5.49, 14.78], [9.93, 3.34, 14.78], [-0.0, 6.21, 14.75], [12.0, 1.2, 14.77], [2.08, 4.06, 14.76], [2.89, 6.93, 14.78], [3.28, -0.95, 14.77], [4.15, 1.91, 14.76], [4.95, 4.78, 14.78], [11.14, -1.67, 14.78], [6.18, -0.22, 14.77], [7.02, 2.63, 14.78], [9.09, 0.49, 14.79], [9.51, 5.01, 16.02], [11.59, 2.87, 16.02], [1.65, 5.73, 16.02], [2.9, 0.72, 16.02], [3.72, 3.58, 16.04], [4.54, 6.45, 16.03], [4.95, -1.43, 16.01], [5.78, 1.44, 16.04], [6.6, 4.3, 16.05], [12.8, -2.15, 16.02], [7.84, -0.7, 16.02], [8.68, 2.16, 16.04], [10.75, 0.01, 16.02], [8.27, 3.83, 17.29], [10.34, 1.68, 17.27], [0.42, 4.54, 17.27], [12.4, -0.48, 17.27], [2.48, 2.38, 17.28], [3.29, 5.25, 17.29], [9.09, 6.68, 17.27], [4.55, 0.24, 17.28], [5.37, 3.11, 17.31], [6.18, 5.98, 17.28], [6.6, -1.9, 17.27], [7.45, 0.97, 17.28], [9.49, -1.18, 17.27], [-4.04, 8.56, 1.42], [-0.03, 1.54, 1.43], [-1.39, 3.88, 1.45], [-2.7, 6.26, 1.44], [-1.34, 8.58, 1.45], [2.66, 1.56, 1.41], [1.29, 3.86, 1.44], [-0.01, 6.21, 1.48], [1.37, 8.52, 1.44], [5.38, 1.56, 1.41], [4.01, 3.87, 1.41], [2.7, 6.18, 1.45], [4.04, 8.52, 1.42], [8.06, 1.54, 1.41], [6.7, 3.9, 1.41], [5.37, 6.23, 1.41], [-2.7, 7.77, 3.62], [1.32, 0.78, 3.61], [-0.03, 3.1, 3.63], [-1.37, 5.44, 3.63], [-0.01, 7.77, 3.63], [4.02, 0.79, 3.62], [2.67, 3.1, 3.62], [1.33, 5.43, 3.64], [2.68, 7.76, 3.62], [6.71, 0.78, 3.62], [5.36, 3.11, 3.61], [4.02, 5.43, 3.61], [5.36, 7.76, 3.61], [9.39, 0.78, 3.61], [8.03, 3.11, 3.61], [6.7, 5.44, 3.6], [-1.36, 7.0, 5.81], [2.68, 0.0, 5.8], [1.32, 2.31, 5.81], [-0.02, 4.66, 5.81], [1.33, 6.99, 5.82], [5.38, 0.01, 5.81], [4.02, 2.32, 5.81], [2.66, 4.63, 5.81], [4.0, 6.98, 5.8], [8.05, 0.02, 5.81], [6.71, 2.35, 5.8], [5.34, 4.65, 5.78], [6.68, 7.0, 5.8], [10.73, -0.0, 5.8], [9.39, 2.34, 5.81], [8.03, 4.68, 5.81], [-0.02, 6.2, 7.98], [4.1, -0.74, 8.0], [2.7, 1.52, 8.0], [1.32, 3.81, 7.98], [2.65, 6.14, 7.99], [6.77, -0.73, 8.03], [5.4, 1.58, 8.01], [4.0, 3.84, 7.99], [5.3, 6.19, 7.94], [9.37, -0.76, 7.98], [8.05, 1.62, 7.98], [6.66, 3.92, 7.99], [7.98, 6.27, 7.99], [12.1, -0.75, 7.99], [10.73, 1.53, 8.0], [9.36, 3.93, 8.01], [1.1, 5.17, 10.22], [0.16, 7.73, 10.18], [4.32, 0.76, 10.31], [2.55, 2.87, 10.28], [3.8, 5.18, 10.29], [2.69, 7.49, 10.3], [5.34, 3.13, 10.27], [6.49, 5.75, 10.31], [7.98, 0.83, 10.44], [7.87, 3.47, 10.33], [-1.45, 5.62, 10.17], [-2.56, 7.95, 10.28], [1.16, 0.71, 10.31], [-0.39, 2.87, 10.28], [5.08, 7.94, 10.52]]}, "run_times": ["search for forms and paths on the learned potential PET-MAD, 32 runs (107 to 188 atoms): 3 to 4,356 s each on 8 vCPUs (AMD EPYC, Intel Xeon).", "search for forms and paths on the learned potential PET-MAD, 2 runs (186 to 188 atoms): 5,030 to 13,665 s each on 16 vCPUs (AMD EPYC, Intel Xeon).", "r²SCAN relaxations of forms, paths and saddles in the DFT code, 85 runs (186 to 188 atoms): 209 to 5,087 s each on 16 vCPUs (AMD EPYC, Intel Xeon).", "r²SCAN single point, with a search for lower electronic states, in the DFT code, 10 runs (108 to 188 atoms): 38 to 130 s each on one H100.", "PBEsol stresses of the perfect crystal, for its lattice, in the DFT code (1 atoms): 6 s on 16 vCPUs (AMD EPYC).", "PBEsol single point, with a search for lower electronic states, in the DFT code, 10 runs (107 to 188 atoms): 23 to 72 s each on one H100.", "RPBE stresses of the perfect crystal, for its lattice, in the DFT code (1 atoms): 5 s on 16 vCPUs (AMD EPYC).", "RPBE single point, with a search for lower electronic states, in the DFT code, 11 runs (107 to 188 atoms): 22 to 79 s each on one H100.", "r²SCAN single point, with a search for lower electronic states, in the DFT code, in which at least one calculation stopped for want of memory: 128 s on 16 vCPUs (AMD EPYC 9755).", "r²SCAN single point, with a search for lower electronic states, in the DFT code, 9 runs (107 to 188 atoms): 354 to 2,385 s each on 16 vCPUs (AMD EPYC, AMD EPYC 9755, Intel Xeon, Intel Xeon 6975P-C).", "r²SCAN single point, with a search for lower electronic states, in the DFT code (187 atoms): 116 s on one H200.", "PBEsol single point, with a search for lower electronic states, in the DFT code, 2 runs (108 to 187 atoms): 21 to 75 s each on one H200.", "r²SCAN relaxations of forms, paths and saddles in the DFT code, 7 runs (107 to 109 atoms): 291 to 2,468 s each on 8 vCPUs (AMD EPYC, Intel Xeon).", "RPBE single point, with a search for lower electronic states, in the DFT code (108 atoms): 22 s on one H200."]}